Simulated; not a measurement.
{"formula": "CaN", "space_group": "C2/m", "property": "altermagnetism and spin splitting", "method": {"name": "r²SCAN", "program": "dft", "known_error": "Its classing of a given order agreed with a second analysis for all 137 antiferromagnets in our tests, so it is as sure as the calculated order and structure."}, "notes": ["The remaining notes are on the crystal's structure and ground state.", "r²SCAN can choose the wrong magnetic order, or give one to a crystal that really has none."], "caution": "The crystal's structure or ground state is in some doubt; see the notes after the results.", "values": {"is_altermagnet": false, "largest_spin_moment_within_a_sphere_μB": 0.25}, "structure": {"cell": {"a": 12.659, "b": 3.552, "c": 6.264, "beta": 94.73}, "sites": [["Ca", "4i", 0.1455, 0, 0.4135], ["Ca", "4i", 0.3414, 0, 0.1143], ["N", "4i", 0.2589, 0, 0.7522], ["N", "4i", 0.4761, 0, 0.4093]], "relaxed_in": "r²SCAN", "starting_structure": "a guess, made by putting other elements into another crystal's structure, and relaxing or resizing it with learned potentials"}, "ground_state": {"method": "r²SCAN", "program": "dft", "energy_above_hull_meV_per_atom": 0, "magnetic_order": "antiferromagnetic"}, "notes_on_the_results": {"notes": ["In the calculated order, spins are parallel out to 1.24 Å, and opposed in all of the N2–N2 pairs at 3.55 Å and in all at 3.76 Å. An element's sites are numbered as they come in the structure. The real crystal's pattern can be another.", "It isn't an altermagnet, since a translation takes one spin's atoms to the other's, which makes the two spins' bands the same at every k-point. None of the orders that were searched is one.", "The remaining notes are on the crystal's structure and ground state.", "Where a spin is spread over several atoms, as here, the gap in r²SCAN was typically about half of HSE06's in our tests."]}}